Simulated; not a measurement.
{"property": "nucleation of a metal on a surface: a small cluster, flat against heaped", "metal": "Al", "atoms": 2, "substrate": "α-cristobalite SiO₂(101) with 4.9 single silanols per nm²", "series": ["Al clusters on α-cristobalite SiO₂(101) with 4.9 single silanols per nm², by the number of atoms", "Clusters of 2 atoms on α-cristobalite SiO₂(101) with 4.9 single silanols per nm², by the metal", "Clusters of 2 Al atoms, by the substrate"], "slab": "The slab was cut from the bulk crystal, with two sheets of tetrahedra. Its lowest layers are held at the bulk's places, and their cut bonds are capped with H. Its top was annealed with the learned potential PET-MAD-S 1.6, and r²SCAN+rVV10 then chose among several forms. Its cell has 112 atoms.", "method": "Plane-wave PAW DFT, with a dipole correction, a 2×2 k-mesh and 0.03 eV of Gaussian smearing, from which the energies are extrapolated to none. r²SCAN+rVV10 (cutoff 570 eV) chose the structures. PBEsol (510 eV) and rev-vdW-DF2 (510 eV) relaxed those again wherever they give a value, with no wider search. All are on r²SCAN+rVV10's lattice. HSE06+D3(BJ) (510 eV) gives single points on r²SCAN+rVV10's structures. In the DFT code each final energy had a search for lower electronic states with collinear spins, which doesn't try every magnetic order. There is no spin–orbit, zero-point or thermal term, and no vibrations were calculated. The free atom is in each method's lowest state, which needn't be the real atom's.", "search": "The learned potentials PET-MAD-S v1.6.0 and PET-OMat-S v1.0.0 (with D3) and a third one relaxed 350 random, grown and altered starts, and any that split or came within 4.3 Å of its periodic image was dropped. r²SCAN+rVV10 at 450 eV on a 1×1 k-mesh shifted off Γ began to relax 16 of their low structures, and went on with 8, of which 3 had the full settings. A potential also chose some of the relaxations' steps, but every structure here ends on DFT's own forces (at most 0.06 eV/Å, or 0.08 in the other relaxed methods).", "definitions": "A cluster is heaped if an atom sits on top of others, or stands over 1.2 Å above one and clearly further from the slab, so an upright one counts. Any other is called flat, and can be tilted, puckered or even three-dimensional. Either may be a saddle. One under which a bond of the slab has parted counts apart, as reacted. Reactions, alloying and defects weren't searched for. But for their difference, the energies are of the lower of flat and heaped, and a positive binding is a gain.", "known_errors": "This method missed our own marks against measurements. In r²SCAN+rVV10, dimers' binding on metals had a median error of 47% (0.09 eV; always guessing the measured median gives 34%), too strong in 6 of 14, with the right sign in 10 of 11 changes over 0.1 eV. Lone atoms' binding, nearly all on metals, had a median error of 26% (0.53 eV; always guessing the measured median gives 15%), too strong in 21 of 26, with the right sign in 48 of 62 changes over 0.1 eV. Whether the flat cluster of six is the lower gave the observed wetting in 50 of 59 pairs, and wrongly said 'wets' in 9 and 'does not wet' in 0, while guessing that metals alone are wetted gets 50. No nitride, silica or passivated face was among these. A search of twice the effort from another seed, on 25 random pairs of this sort, ended over 0.1 eV lower for 8 of 129 structures and as much higher for 1 (by at most 1.2 eV, or 11% of that one's binding against free atoms). It found 6 forms that the first hadn't, and missed 3. With a denser mesh (and a metal one layer thicker) or a wider sheet, the binding per atom of 12 clusters of four against free atoms moved by at most 0.09 eV (2%). Heaped less flat moved by at most 0.11 eV (10% of its mean size), but for one case whose new search missed the lowest heap, by 2.0 eV.", "energies_eV": {"heaped less flat, for the whole cluster (positive if flat is lower)": {"r²SCAN+rVV10": 0.11, "PBEsol": -0.01, "rev-vdW-DF2": 0.12, "HSE06+D3(BJ)": 0.21}, "binding per atom, against lone adatoms": {"r²SCAN+rVV10": 0.56, "PBEsol": 0.46, "rev-vdW-DF2": 0.47, "HSE06+D3(BJ)": 0.5}, "binding of the last atom, against a lone adatom": {"r²SCAN+rVV10": 1.12, "PBEsol": 0.93, "rev-vdW-DF2": 0.93, "HSE06+D3(BJ)": 1.0}, "energy per atom over the bulk metal": {"r²SCAN+rVV10": 2.46, "PBEsol": 2.55, "rev-vdW-DF2": 2.18}, "binding per atom, against free atoms": {"r²SCAN+rVV10": 1.28, "PBEsol": 1.26, "rev-vdW-DF2": 1.16, "HSE06+D3(BJ)": 1.33}}, "agreement_on_the_sign": {"heaped less flat, for the whole cluster (positive if flat is lower)": "too close to tell, as a value is within 0.05 eV of zero", "binding per atom, against lone adatoms": "all 4 methods agree"}, "structures_in_r²SCAN+rVV10": {"surface_cell_ang": [[12.86, 0.0], [-2.05, 12.69]], "flat": {"shape": "a line", "raised_atoms": 0, "distances_between_neighbours_ang": [2.64], "each_atom's_nearest_in_the_slab_ang": ["H 2.78", "O 2.06"], "heights_over_the_clean_slab's_highest_atom_but_H_ang": [1.32, 1.75], "largest_move_of_a_slab_atom_but_H_ang": 0.37, "bader_charge_e": 0.21, "atoms'_Hirshfeld_moments_muB": [0.8, 0.9], "moment_of_the_cell_muB": 2.0, "highest_filled_and_lowest_empty_level_on_the_mesh_from_the_vacuum_eV": [-4.09, -2.89], "binding_within_the_cluster_lifted_off_and_frozen_eV": 1.63, "binding_of_that_frozen_cluster_to_the_slab_eV": 0.93, "distance_to_its_periodic_image_ang": 10.7, "atoms_from_its_middle_ang": ["Al 0.50 1.21 -0.21", "Al -0.50 -1.21 0.21"], "nearest_slab_atoms_ang": ["O 0.17 -2.15 -1.49", "H 0.15 -3.12 -1.51", "H 1.66 3.56 -1.12", "O 1.65 -0.42 -2.86", "Si 0.38 -1.40 -2.98", "H -2.98 0.70 -0.97"]}, "heaped": {"shape": "a line", "raised_atoms": 1, "distances_between_neighbours_ang": [2.55], "each_atom's_nearest_in_the_slab_ang": ["H 2.86, H 2.88", "O 2.02"], "heights_over_the_clean_slab's_highest_atom_but_H_ang": [2.85, 1.15], "largest_move_of_a_slab_atom_but_H_ang": 0.47, "bader_charge_e": 0.24, "atoms'_Hirshfeld_moments_muB": [0.7, 0.9], "moment_of_the_cell_muB": 2.0, "highest_filled_and_lowest_empty_level_on_the_mesh_from_the_vacuum_eV": [-4.3, -3.01], "binding_within_the_cluster_lifted_off_and_frozen_eV": 1.67, "binding_of_that_frozen_cluster_to_the_slab_eV": 0.77, "distance_to_its_periodic_image_ang": 11.1, "atoms_from_its_middle_ang": ["Al -0.34 0.88 0.85", "Al 0.34 -0.88 -0.85"], "nearest_slab_atoms_ang": ["O 1.75 -1.26 -2.25", "H 2.68 -1.06 -2.01", "H 0.94 1.84 -1.51", "H -1.75 1.49 -1.59", "Si 1.52 -1.84 -3.82"]}}, "states_in_HSE06+D3(BJ)": {"flat": {"moment_of_the_cell_muB": 2.0, "highest_filled_and_lowest_empty_level_on_the_mesh_from_the_vacuum_eV": [-4.17, -2.67]}, "heaped": {"moment_of_the_cell_muB": 2.0, "highest_filled_and_lowest_empty_level_on_the_mesh_from_the_vacuum_eV": [-4.42, -2.87]}, "clean slab": {"band_edges_from_the_vacuum_on_a_2x2_mesh_through_Gamma_eV": [-9.17, -1.4]}, "D3's_part_of_heaped_less_flat_which_can_jump_with_coordination_eV": 0.1}, "lone_adatom": {"binding_against_the_free_atom_eV": {"r²SCAN+rVV10": 0.72, "PBEsol": 0.8, "rev-vdW-DF2": 0.7, "HSE06+D3(BJ)": 0.83}, "in_r²SCAN+rVV10": {"each_atom's_nearest_in_the_slab_ang": ["O 2.20"], "heights_over_the_clean_slab's_highest_atom_but_H_ang": [1.43], "largest_move_of_a_slab_atom_but_H_ang": 0.23, "bader_charge_e": 0.23, "atoms'_Hirshfeld_moments_muB": [0.7], "moment_of_the_cell_muB": 1.0, "highest_filled_and_lowest_empty_level_on_the_mesh_from_the_vacuum_eV": [-3.32, -1.91]}}, "free_atom's_unpaired_electrons": {"r²SCAN+rVV10": 1.0, "PBEsol": 1.0, "rev-vdW-DF2": 1.0, "HSE06+D3(BJ)": 1.0}, "bulk_metal_cohesive_energy_eV": {"r²SCAN+rVV10": 3.74, "PBEsol": 3.81, "rev-vdW-DF2": 3.35}, "clean_slab_in_r²SCAN+rVV10": {"band_edges_from_the_vacuum_on_a_2x2_mesh_through_Gamma_eV": [-8.31, -1.59]}, "run_times": ["relaxations with a learned potential, and not DFT, 6 runs (113 to 114 atoms): 1 to 22 s each on one shared H100.", "search for a cluster's structures on the learned potential PET-MAD-S v1.6.0, 2 runs (113 to 114 atoms): 732 to 1,735 s each on 8 vCPUs (AMD EPYC).", "search for a cluster's structures on the learned potential PET-OMat-S v1.0.0, 2 runs (113 to 114 atoms): 730 to 2,071 s each on 8 vCPUs (AMD EPYC).", "r²SCAN+rVV10 points of a first look at a cluster, in the DFT code, 11 runs (113 to 114 atoms): 76 to 164 s each on 8 vCPUs (AMD EPYC, Intel Xeon).", "r²SCAN+rVV10 points of a first look at a cluster (first steps chosen on PET-MAD-S v1.6.0, corrected to them), in the DFT code, 7 runs (113 to 114 atoms): 119 to 171 s each on 8 vCPUs (AMD EPYC, Intel Xeon).", "r²SCAN+rVV10 points of a first look at a cluster (first steps chosen on PET-OMat-S v1.0.0, corrected to them), in the DFT code, 6 runs (113 to 114 atoms): 87 to 156 s each on 8 vCPUs (AMD EPYC).", "r²SCAN+rVV10 points that relax a cluster, in the DFT code, 9 runs (113 to 114 atoms): 116 to 137 s each on 8 vCPUs (AMD EPYC).", "r²SCAN+rVV10 points that relax a cluster (first steps chosen on PET-OMat-S v1.0.0, corrected to them), in the DFT code (114 atoms): 513 s on 8 vCPUs (AMD EPYC).", "r²SCAN+rVV10 points that relax a cluster (first steps chosen on PET-MAD-S v1.6.0, corrected to them), in the DFT code, 2 runs (113 to 114 atoms): 281 to 518 s each on 8 vCPUs (AMD EPYC).", "r²SCAN+rVV10 points that relax a cluster, with the search for lower states, in the DFT code, 4 runs (113 to 114 atoms): 273 to 704 s each on 16 vCPUs (AMD EPYC, Intel Xeon).", "PBEsol points that relax a cluster, with the search for lower states, in the DFT code, 2 runs (114 atoms): 152 to 167 s each on 16 vCPUs (AMD EPYC).", "rev-vdW-DF2 points that relax a cluster, with the search for lower states, in the DFT code, 2 runs (114 atoms): 204 to 231 s each on 16 vCPUs (AMD EPYC).", "HSE06+D3(BJ) single point of a cluster on its slab, with the search for lower states, in the DFT code, 3 runs (113 to 114 atoms): 35 to 71 s each on one H200.", "r²SCAN+rVV10 single points of a cluster lifted off its slab, with the search for lower states, in the DFT code, 2 runs (2 atoms): 49 to 143 s each on 8 vCPUs (AMD EPYC, Intel Xeon).", "r²SCAN+rVV10 relaxation of a clean slab (112 atoms): 195 s on 16 vCPUs (AMD EPYC).", "test of whether clusters break a slab's bonds, on the learned potential PET-MAD-S v1.6.0 (116 atoms): 376 s on 4 vCPUs (AMD EPYC).", "test of whether clusters break a slab's bonds, on the learned potential PET-OMat-S v1.0.0 (116 atoms): 297 s on 4 vCPUs (AMD EPYC).", "drawing of a cluster's random starts, 14 runs (113 to 118 atoms): 2 to 3 s each on 4 vCPUs (AMD EPYC).", "r²SCAN+rVV10 points that relax a cluster, with the search for lower states (first steps chosen on PET-MAD-S v1.6.0, corrected to them), in the DFT code (113 atoms): 212 s on 16 vCPUs (AMD EPYC).", "PBEsol relaxation of a clean slab, 2 runs (112 atoms): 44 to 84 s each on 16 vCPUs (AMD EPYC).", "PBEsol points that relax a cluster, with the search for lower states (first steps chosen on PET-MAD-S v1.6.0, corrected to them), in the DFT code (113 atoms): 206 s on 16 vCPUs (AMD EPYC).", "rev-vdW-DF2 relaxation of a clean slab, 2 runs (112 atoms): 49 to 113 s each on 16 vCPUs (AMD EPYC).", "rev-vdW-DF2 points that relax a cluster, with the search for lower states (first steps chosen on PET-MAD-S v1.6.0, corrected to them), in the DFT code (113 atoms): 380 s on 16 vCPUs (Intel Xeon).", "r²SCAN+rVV10 single point of a clean slab, with the search for lower states, in the DFT code (112 atoms): 94 s on 16 vCPUs (AMD EPYC).", "r²SCAN+rVV10 states of a free atom in the DFT code (1 atoms): 332 s on 8 vCPUs (AMD EPYC).", "r²SCAN+rVV10 relaxation of a bulk metal in the DFT code (1 atoms): 8 s on 8 vCPUs (AMD EPYC).", "r²SCAN+rVV10 single point of a clean slab, for its band edges, in the DFT code (112 atoms): 8 s on one H200.", "PBEsol single point of a clean slab, with the search for lower states, in the DFT code (112 atoms): 57 s on 16 vCPUs (AMD EPYC).", "PBEsol states of a free atom in the DFT code (1 atoms): 78 s on 8 vCPUs (AMD EPYC).", "PBEsol relaxation of a bulk metal in the DFT code (1 atoms): 6 s on 8 vCPUs (AMD EPYC).", "rev-vdW-DF2 single point of a clean slab, with the search for lower states, in the DFT code (112 atoms): 94 s on 16 vCPUs (AMD EPYC).", "rev-vdW-DF2 states of a free atom in the DFT code (1 atoms): 164 s on 8 vCPUs (AMD EPYC).", "rev-vdW-DF2 relaxation of a bulk metal in the DFT code (1 atoms): 9 s on 8 vCPUs (AMD EPYC).", "HSE06+D3(BJ) single point of a clean slab, with the search for lower states, in the DFT code (112 atoms): 38 s on one H200.", "HSE06+D3(BJ) states of a free atom in the DFT code (1 atoms): 80 s on 8 vCPUs (AMD EPYC).", "HSE06+D3(BJ) single point of a clean slab, for its band edges, in the DFT code (112 atoms): 12 s on one H200."]}